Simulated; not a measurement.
{"formula": "RbCu3Sc2S5", "space_group": "Cmcm", "property": "band gap", "method": {"name": "HSE06, without phonons or spin–orbit coupling, but for the values that name the coupling", "program": "dft", "known_error": "In our tests on 80 compounds of Cu or Ag, HSE06 missed the measured gap by 0.35 eV on average, and was usually too narrow."}, "notes": ["Coordinates of k are in the reciprocal axes of the conventional cell."], "values": {"band_gap_eV": 2.11, "gap_type": "direct", "valence_top_at": "Γ", "conduction_bottom_at": "Γ", "least_direct_gap_eV": 2.11, "band_gap_with_spin_orbit_eV": 2.11}, "structure": {"cell": {"a": 3.806, "b": 13.705, "c": 15.774}, "sites": [["Rb", "4c", 0, 0.0649, 0.25], ["Cu", "4c", 0, 0.3496, 0.25], ["Cu", "8f", 0, 0.4177, 0.5395], ["Sc", "8f", 0, 0.1932, 0.5941], ["S", "4c", 0, 0.7594, 0.25], ["S", "8f", 0, 0.1733, 0.0675], ["S", "8f", 0, 0.4337, 0.1138]], "relaxed_in": "r²SCAN", "starting_structure": "a guess, made by putting other elements into another crystal's structure, and relaxing or resizing it with learned potentials"}, "ground_state": {"method": "r²SCAN", "program": "dft", "energy_above_hull_meV_per_atom": 0, "band_gap_eV": 1.29, "magnetic_order": "none"}, "notes_on_the_results": {"notes": ["The conduction bands are as low at the zone-boundary point k = (0, 1, 0), to within 0.01 eV.", "Spin–orbit coupling doesn't change the gap in r²SCAN on this structure, and so is taken not to change HSE06's."]}, "run_times": {"this_property": ["HSE06 single point with band energies (22 atoms, 40 k-points, bands at 4 k-points): 38 s on 32 vCPUs (Intel Xeon).", "r²SCAN+SOC single point with band energies (22 atoms, 24 k-points, with a search for the band edges over many further k-points): 46 s on 16 vCPUs (Intel Xeon).", "Together these used 33 vCPU-minutes.", "Of these, the runs added for a study of the band edges with spin–orbit coupling (methods run: r²SCAN+SOC) used 12 vCPU-minutes.", "A calculation may also rest on runs that weren't added for it."]}}